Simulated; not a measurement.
{"formula": "Gd5Sn3O", "space_group": "I4/mcm", "property": "Bader charges", "method": {"name": "r²SCAN, with Bader's analysis of the density", "program": "our DFT code", "known_error": "In our tests on over 100 crystals, our DFT code's and VASP's mean charges of an element differed by 0.01 e in the median, and by about 0.3 e at most, in perchlorates, where our DFT code's match a calculation with all the electrons."}, "notes": ["Sites are numbered by element in the order of the structure's list, and are given only where an element's atoms differ by 0.05 e or more.", "A Bader charge is not an oxidation state: in a salt it's usually smaller, and in an alloy it also counts how the atoms share the space.", "Our own script averages the atoms' charges, and gives any maximum of the density on a bond between two like atoms of a non-metal or metalloid to those atoms.", "Electrons between the atoms, as in an electride, count as an atom's unless the density has a maximum there.", "The values leave out spin–orbit coupling.", "The remaining notes are on the crystal's structure and ground state.", "r²SCAN can choose the wrong magnetic order in a metal."], "structure": {"cell": {"a": 8.144, "c": 14.338}, "sites": [["Gd", "4c", 0, 0, 0], ["Gd", "16l", 0.1558, 0.6558, 0.1532], ["Sn", "4a", 0, 0, 0.25], ["Sn", "8h", 0.3669, 0.8669, 0], ["O", "4b", 0, 0.5, 0.25]], "relaxed_in": "r²SCAN", "starting_structure": "a guess, made by putting other elements into another crystal's structure, and relaxing or resizing it with learned potentials"}, "values": {"mean_charges_e": {"Gd": 1.39, "Sn": -1.84, "O": -1.42}, "charges_of_unlike_sites_e": {"Gd1": 1.25, "Gd2": 1.42, "Sn1": -2.11, "Sn2": -1.71}, "mean_basin_volumes_Å3": {"Gd": 20.9, "Sn": 39.9, "O": 13.9}}, "ground_state": {"method": "r²SCAN", "program": "our DFT code", "energy_above_hull_meV_per_atom": 0, "magnetic_order": "ferromagnetic"}, "run_times": {"this_property": ["Our DFT code, r²SCAN single point with Bader charges (18 atoms, 200 k-points, spin-polarised): 2.4 min on 16 vCPUs (Intel Xeon)."]}}